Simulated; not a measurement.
{"formula": "Pd3In2", "space_group": "P6_3/mmc", "property": "orbital make-up of the electronic states", "method": {"name": "r²SCAN, with Löwdin's projections of the states", "program": "our DFT code", "known_error": "In our tests on 61 crystals, our DFT code and VASP agreed within 0.05 eV on a centre and 1 point on a share nine times in ten, but another choice of orbitals often changes a share by 10 to 60% of itself, and typically moves a centre by 0.1 eV, or by 0.3 for an early metal's d and 0.7 for a metal's p."}, "notes": ["Our DFT code projects the states on free atoms' orbitals, made orthogonal by Löwdin's method, and our own script averages over energy, so counts and shares are approximate.", "A shell's centre is the mean energy of the middle 80% of its filled states, over all its element's atoms, and its marks are the means around their 10% and 90% points. Its count includes its share of the bonds, so a formally empty shell has one too.", "Energies are from the Fermi level, and states are counted down to −12 eV, or −17 for In 5s and In 5p. A shell may have gaps between its marks, so its centre is a mean and needn't be a level. Weight in a distant band can pull a mark far out, and the centre too.", "Densities of states are of both spins, and are converged to about 5%, except beside narrow peaks and in dips. Those at the Fermi level are averaged over about 0.1 eV, so beside a steep edge they take in its tail.", "The rest of the states lies in shells that aren't named, such as most elements' outer s, or in no orbital, as between the atoms. Most metals' empty p shells aren't projected on, so their neighbours' counts and shares take in part of that weight.", "These states are calculated without spin–orbit coupling, which would split In 5p."], "values": {"filled_shells": {"Pd 4d": {"electrons_per_atom": 9.3, "centre_eV": -3.0, "lower_mark_eV": -4.7, "upper_mark_eV": -1.5}, "In 5s": {"electrons_per_atom": 1.2, "centre_eV": -5.56, "lower_mark_eV": -7.9, "upper_mark_eV": -1.0}, "In 5p": {"electrons_per_atom": 1.8, "centre_eV": -3.43, "lower_mark_eV": -6.5, "upper_mark_eV": -0.7}}, "states_at_the_fermi_level_per_eV_per_atom": 0.26, "mean_states_per_eV_per_atom_in_ranges_from_the_fermi_level": {"−1.5 to 0 eV": 0.54, "−0.3 to 0 eV": 0.22, "0 to 0.3 eV": 0.28, "0 to 1.5 eV": 0.35}, "shares_at_the_fermi_level_percent": {"In 5p": 47, "Pd 4d": 33, "In 5s": 8, "the rest": 12}, "states_at_the_fermi_level_per_eV_per_atom_of_its_element": {"Pd 4d": 0.14, "In 5s": 0.053, "In 5p": 0.3}}, "structure": {"cell": {"a": 5.626, "c": 13.597}, "sites": [["Pd", "12k", 0.1655, 0.331, 0.089], ["In", "2b", 0, 0, 0.25], ["In", "2c", "1/3", "2/3", 0.25], ["In", "4f", "1/3", "2/3", 0.5827]], "relaxed_in": "r²SCAN", "starting_structure": "a guess, made by putting other elements into another crystal's structure, and relaxing or resizing it with learned potentials"}, "ground_state": {"method": "r²SCAN", "program": "our DFT code", "energy_above_hull_meV_per_atom": 27, "magnetic_order": "none"}, "notes_on_the_results": {"notes": ["Within 1.5 eV of the Fermi level the density of states, per eV and atom and averaged over about 0.1 eV, is highest (1.33) at the lower end of that range. Within 1.5 eV of the Fermi level it is lowest (0.22) at −0.15 eV."]}, "run_times": {"this_property": ["Our DFT code, r²SCAN single point with density of states (20 atoms, 147 k-points, 980-point k-mesh for the density of states): 48 s on 16 vCPUs (Intel Xeon)."]}}